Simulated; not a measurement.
{"material": "Pm-3m BaZrO₃(110) on Cc BiScO₃(010)", "family": "junctions of semiconductors and insulators", "design": {"substrate": "BiScO3", "film": "BaZrO3", "fit": 1}, "method": "One abrupt interface between two stoichiometric slabs in vacuum, at 0 K, with the film strained to the substrate. Indices are on the axes of each space group's standard setting. Each crystal was relaxed beforehand in r²SCAN+rVV10 in VASP. The learned potential PET-MAD ranked its faces and endings, and with D3 chose the arrangement, and but for magnetic metals and some other magnets set the film's thinning and inner displacements and each slab's far face, which DFT holds as they are. r²SCAN+rVV10 in our DFT code (PAW, 480 eV, dipole correction) relaxed up to 6 Å on each side of the interface, and the same atoms of each slab alone, for up to three pairs of endings. The values are those of the pair with the highest work of separation less the cost of its two cuts, which is the potential's less what the bare slabs gain in DFT. That pair's bare substrate is then looked up in a table, made once beforehand, of the slabs that this library's calculations relaxed for the same cut of that face. The lowest in the same cell and on the same k-mesh is taken, unless one on another mesh, or in a smaller cell that tiles this one, is clearly lower. Any with more paired anions is passed over. The table's slab is run as it stands, in this cell and on this k-mesh, and here it's 0.11 J/m² lower than the search's own. So the work of separation, the substrate's bare levels and the dipole are that slab's. The bare film is the search's own, and may not be its lowest. The field that carries the joined cell's band edges to the interface is still fitted with the search's own slab. Band edges are those of the unstrained bulk crystals in HSE06, plus any spin–orbit shift, lined up by the atoms' potentials in each slab's middle, and followed to the interface along any field there. The spin–orbit shifts of BiScO₃ are HSE06's own, on that build. They're how far the whole zone's edges move, against the mean potential, when the coupling is turned on. The spin–orbit shifts of BaZrO₃ are from r²SCAN in VASP.", "check_against_measurements": {"summary": "The valence offsets were compared with published measurements on 103 pairs, whatever face was measured, and the conduction offsets on 40, many of them derived from measured gaps. They were 0.91 and 0.93 eV off (root mean square). Half of the valence offsets were within 0.38 eV, but 19 missed by over 1 eV, and the worst by 3.9 eV. Sorted afterwards, those with a face that is said to be made neutral by a partly filled plane, or with a warning of a field, did no better than predicting no change, and those with a gap of over 6 eV were about 1.2 eV off. The work and the dipole are unchecked. About a fifth of the library was added after this comparison: most of its magnets, ordered alloys and semimetals, every crystal of over 24 atoms, and those with Pr, Nd or a noble gas.", "properties": {"valence offset": {"bar": "missed, with a mean error in a change of 0.92 eV, against a bar of 0.35 and 1.76 for predicting no change", "least_change_taken_as_resolved": "0.95 eV"}, "conduction offset": {"bar": "missed, with a mean error in a change of 0.70 eV, against a bar of 0.35 and 1.42 for predicting no change", "least_change_taken_as_resolved": "0.95 eV"}}}, "warnings": ["Nothing tests how far the two crystals would react in time, or whether this interface could be grown. Other faces, endings or oxygen contents can give very different values."], "caution": "Some of these results are doubtful; see the notes after them.", "substrate": {"formula": "BiScO3", "space_group": "Cc", "lattice_lengths_A": [9.855, 5.791, 10.05], "face": "(010)", "cells_in_the_ending": 1, "outer_planes_before_relaxing": "O₄, Bi₂O₂ at 0.9 Å, Sc₄ at 1.3 Å, Bi₂O₂ at 1.7 Å", "on_the_relaxed_bare_face": "each element's outermost atom lies at a depth of 0.0 Å for Bi, 0.4 Å for O and 1.5 Å for Sc", "hse06_gap_eV": 3.52, "r2scan_rvv10_gap_without_spin_orbit_coupling_eV": 3.1, "spin_orbit_coupling_included": true, "bare_ionisation_energy_eV": 6.45, "bare_electron_affinity_eV": 2.93}, "film": {"formula": "BaZrO3", "space_group": "Pm-3m", "lattice_lengths_A": [4.195, 4.195, 4.195], "face": "(110)", "cells_in_the_ending": 1, "outer_planes_before_relaxing": "O, BaZrO at 1.5 Å, O₂ at 3.0 Å (the cut goes through a plane of O₂, and leaves it partly filled, with O)", "on_the_relaxed_bare_face": "each element's outermost atom lies at a depth of 0.0 Å for O, 1.0 Å for Ba and 1.1 Å for Zr", "note": "The lattice lengths are the unstrained crystal's, and the bare levels the strained film's.", "hse06_gap_eV": 4.68, "r2scan_rvv10_gap_without_spin_orbit_coupling_eV": 3.74, "spin_orbit_coupling_included": true, "bare_ionisation_energy_eV": 7.3, "bare_electron_affinity_eV": 2.62}, "fit": "4 cells of BaZrO₃(110) on 1 of BiScO₃(010), with [1-1-2] along [100], in 94.0 Å² and 280 atoms; the film is strained by −1.4% and −4.2% in the plane and +1.8% along its normal", "values": {"valence_offset_eV": -0.44, "conduction_offset_eV": 0.72, "work_of_separation_J_per_m2": 2.12, "shortest_distance_across_A": 2.01, "interface_dipole_eV": 0.41, "alignment": "straddling (type I), with the lower conduction edge in BiScO₃ and the higher valence edge in BiScO₃"}, "standard_errors": {}, "definitions": {"valence_offset_eV": "The film's valence edge less the substrate's.", "conduction_offset_eV": "The film's conduction edge less the substrate's.", "work_of_separation_J_per_m2": "The energy to part the interface into two relaxed slabs, with the film still strained.", "shortest_distance_across_A": "The shortest distance between an atom of the substrate and one of the film.", "interface_dipole_eV": "How far joining raises the film's levels against the substrate's, from where a common vacuum level puts them."}, "search": ["the learned potential PET-MAD, with D3's dispersion, relaxed 32 placings, and has a work of separation of 2.25 J/m² for this one, against its own bare slabs", "BiScO₃ ends, before relaxing and in one cell of its face, in O₄, Bi₂O₂ at 0.9 Å, Sc₄ at 1.3 Å, Bi₂O₂ at 1.7 Å", "BaZrO₃ ends, before relaxing and in one cell of its face, in O, BaZrO at 1.5 Å, O₂ at 3.0 Å (the cut goes through a plane of O₂, and leaves it partly filled, with O)"], "other_endings": [], "bonding": "shortest distance across 2.01 Å (O–Sc, the film's atom first); contacts within 1.17 times their covalent radii and 0.7 Å of both atoms' shortest: O–Sc 4.3 per nm² at 2.01–2.03 Å, Zr–O 4.3 per nm² at 2.09–2.42 Å, O–Bi 1.1 per nm² at 2.49 Å, Ba–O 4.3 per nm² at 2.50–2.93 Å", "structure": {"cell_A": [[9.855, 0.0, 0.0], [3.164, 9.539, 0.0], [0.0, 0.0, 56.0]], "symbols": "O O O O O O Bi Bi Sc Sc Sc Sc Bi Bi O O O O O O O O O O O O Bi Bi Sc Sc Sc Sc Bi Bi O O O O O O O O O O O O Bi Bi Sc Sc Sc Sc Bi Bi O O O O O O O O O O O O Bi Bi Sc Sc Sc Sc Bi Bi O O O O O O O O O O O O Bi Bi Sc Sc Sc Sc Bi Bi O O O O O O O O O O O O Bi Bi Sc Sc Sc Sc Bi Bi O O O O O O O O O O O O Bi Bi Sc Sc Sc Sc Bi Bi O O O O O O O Ba Zr O O O Ba Zr O O O Ba Zr O O O Ba Zr O O O Ba Zr O O O Ba Zr O O O Ba Zr O O O Ba Zr O O O Ba Zr O O O Ba Zr O O O Ba Zr O O O Ba Zr O O O Ba Zr O O O Ba Zr O O O Ba Zr O O O Ba Zr O O O Ba Zr O O O Ba Zr O O O Ba Zr O O O Ba Zr O O O Ba Zr O O O Ba Zr O O O Ba Zr O O O Ba Zr O O O Ba Zr O O O Ba Zr O O O Ba Zr O O O Ba Zr O O", "substrate_atoms": 140, "positions_from_the_learned_potential_A": [[7.74, 7.41, 7.55], [2.59, 7.51, 7.6], [5.26, 9.18, 7.92], [6.7, 0.19, 7.89], [3.4, 2.34, 8.35], [6.53, 4.52, 8.6], [7.87, 9.28, 8.4], [4.43, 7.35, 8.44], [4.74, 3.57, 9.07], [7.9, 6.06, 8.93], [1.8, 1.29, 9.0], [11.24, 8.62, 8.74], [7.83, 2.64, 9.14], [11.28, 4.93, 9.26], [9.55, 0.69, 9.24], [10.02, 6.95, 9.34], [3.65, 4.88, 10.08], [9.03, 4.47, 9.74], [5.85, 2.31, 10.14], [1.3, 2.96, 10.26], [3.16, 7.68, 10.33], [7.55, 7.34, 10.49], [10.59, 9.2, 10.76], [2.15, 0.26, 10.71], [8.32, 2.32, 11.31], [11.11, 5.44, 11.38], [9.8, 0.09, 11.3], [9.66, 7.33, 11.45], [9.81, 3.66, 11.71], [3.26, 6.06, 11.75], [6.54, 1.27, 11.81], [6.41, 8.46, 11.84], [3.12, 2.5, 12.08], [6.53, 4.78, 12.18], [4.63, 0.48, 12.19], [5.16, 6.8, 12.23], [8.57, 4.82, 12.99], [3.68, 4.45, 13.01], [1.12, 2.53, 13.02], [6.08, 2.87, 13.06], [7.66, 7.64, 13.4], [2.7, 7.3, 13.44], [5.27, 9.22, 13.45], [6.99, 0.05, 13.47], [3.53, 2.05, 14.28], [6.17, 5.29, 14.28], [4.95, 0.03, 14.33], [4.72, 7.3, 14.34], [4.84, 3.66, 14.65], [8.11, 6.05, 14.67], [1.6, 1.28, 14.69], [11.35, 8.43, 14.71], [8.06, 2.53, 15.01], [1.6, 4.8, 15.03], [9.52, 0.52, 15.07], [10.04, 6.82, 15.08], [3.64, 4.82, 15.88], [8.61, 4.45, 15.9], [6.05, 2.53, 15.91], [1.15, 2.87, 15.96], [2.73, 7.64, 16.29], [7.63, 7.3, 16.33], [10.19, 9.22, 16.35], [2.06, 0.05, 16.37], [8.46, 2.05, 17.17], [11.1, 5.29, 17.18], [0.02, 0.03, 17.22], [9.65, 7.3, 17.24], [9.77, 3.66, 17.54], [3.18, 6.05, 17.56], [6.53, 1.28, 17.58], [6.43, 8.43, 17.6], [3.14, 2.53, 17.91], [6.53, 4.8, 17.92], [4.59, 0.52, 17.97], [5.11, 6.82, 17.97], [8.57, 4.82, 18.78], [3.68, 4.45, 18.8], [1.12, 2.53, 18.81], [6.08, 2.87, 18.85], [7.66, 7.64, 19.19], [2.7, 7.3, 19.23], [5.27, 9.22, 19.24], [6.99, 0.05, 19.26], [3.53, 2.05, 20.07], [6.17, 5.29, 20.07], [4.95, 0.03, 20.12], [4.72, 7.3, 20.13], [4.84, 3.66, 20.44], [8.11, 6.05, 20.46], [1.6, 1.28, 20.48], [11.35, 8.43, 20.5], [8.06, 2.53, 20.8], [1.6, 4.8, 20.82], [9.52, 0.52, 20.86], [10.04, 6.82, 20.87], [3.64, 4.82, 21.67], [8.61, 4.45, 21.69], [6.05, 2.53, 21.71], [1.15, 2.87, 21.75], [2.78, 7.63, 22.05], [7.62, 7.24, 22.17], [10.22, 9.21, 22.12], [5.24, 9.51, 22.1], [8.43, 2.12, 23.01], [11.09, 5.33, 22.95], [3.21, 9.51, 23.03], [9.67, 7.26, 23.01], [9.76, 3.68, 23.29], [3.18, 6.08, 23.37], [6.51, 1.26, 23.33], [6.42, 8.43, 23.37], [3.34, 2.54, 23.81], [6.54, 4.79, 23.7], [4.7, 0.28, 23.82], [5.15, 6.74, 23.74], [8.6, 5.03, 24.38], [3.6, 4.5, 24.67], [1.18, 2.8, 24.75], [5.8, 2.83, 24.55], [7.14, 7.59, 25.35], [2.71, 7.39, 24.9], [5.07, 9.27, 24.82], [7.15, 0.29, 25.06], [3.49, 2.09, 25.91], [6.27, 5.14, 25.93], [8.3, 9.33, 26.0], [4.92, 7.34, 25.87], [4.85, 3.69, 26.3], [8.25, 5.87, 26.28], [1.63, 1.16, 26.28], [11.43, 8.39, 26.24], [7.95, 2.01, 26.47], [1.56, 4.35, 26.33], [9.55, 0.59, 26.44], [9.59, 7.45, 26.35], [3.75, 4.76, 27.71], [9.29, 4.13, 26.8], [7.26, 0.26, 27.73], [1.26, 2.71, 27.72], [2.13, 0.5, 48.45], [6.34, 5.01, 47.38], [6.22, 8.73, 47.38], [4.86, 7.17, 47.63], [7.2, 7.31, 45.91], [2.43, 0.1, 45.74], [4.71, 7.37, 44.3], [7.99, 6.2, 44.35], [6.43, 4.92, 44.36], [2.35, 0.2, 42.83], [7.18, 7.36, 42.83], [6.39, 4.97, 41.32], [6.35, 8.55, 41.32], [4.72, 7.36, 41.32], [7.19, 7.36, 39.81], [2.35, 0.21, 39.81], [4.72, 7.36, 38.3], [8.02, 6.16, 38.3], [6.4, 4.97, 38.3], [2.35, 0.2, 36.79], [7.18, 7.36, 36.79], [6.39, 4.97, 35.28], [6.35, 8.55, 35.28], [4.72, 7.36, 35.28], [7.19, 7.36, 33.77], [2.35, 0.21, 33.77], [4.71, 7.36, 32.3], [8.03, 6.15, 32.23], [6.34, 5.01, 32.26], [2.27, 0.15, 30.74], [7.23, 7.39, 30.78], [6.25, 4.89, 29.38], [6.28, 8.59, 29.37], [4.93, 7.1, 29.21], [5.5, 9.45, 27.7], [5.38, 2.88, 48.45], [9.59, 7.4, 47.38], [6.31, 1.58, 47.38], [4.95, 0.01, 47.63], [7.29, 0.16, 45.91], [5.68, 2.48, 45.74], [4.8, 0.21, 44.3], [11.25, 8.58, 44.35], [9.68, 7.31, 44.36], [5.6, 2.59, 42.83], [7.27, 0.21, 42.83], [9.65, 7.36, 41.32], [6.44, 1.4, 41.32], [4.81, 0.2, 41.32], [7.28, 0.2, 39.81], [5.6, 2.59, 39.81], [4.81, 0.2, 38.3], [11.28, 8.55, 38.3], [9.65, 7.36, 38.3], [5.6, 2.59, 36.79], [7.27, 0.21, 36.79], [9.65, 7.36, 35.28], [6.44, 1.4, 35.28], [4.81, 0.2, 35.28], [7.28, 0.2, 33.77], [5.6, 2.59, 33.77], [4.82, 0.2, 32.33], [11.31, 8.55, 32.25], [9.68, 7.33, 32.21], [5.7, 2.6, 30.79], [7.34, 0.27, 30.76], [9.77, 7.51, 29.25], [6.41, 1.4, 29.26], [4.83, 0.13, 29.24], [5.7, 2.67, 27.8], [8.64, 5.27, 48.45], [9.69, 0.24, 47.38], [9.57, 3.96, 47.38], [8.2, 2.4, 47.63], [10.55, 2.54, 45.91], [8.94, 4.87, 45.74], [8.06, 2.6, 44.3], [1.48, 1.43, 44.35], [9.77, 0.15, 44.36], [8.86, 4.97, 42.83], [10.53, 2.59, 42.83], [9.74, 0.2, 41.32], [9.69, 3.78, 41.32], [8.07, 2.59, 41.32], [10.53, 2.59, 39.81], [8.86, 4.97, 39.81], [8.07, 2.59, 38.3], [1.51, 1.4, 38.3], [9.74, 0.2, 38.3], [8.86, 4.97, 36.79], [10.53, 2.59, 36.79], [9.74, 0.2, 35.28], [9.69, 3.78, 35.28], [8.07, 2.59, 35.28], [10.53, 2.59, 33.77], [8.86, 4.97, 33.77], [8.08, 2.6, 32.26], [1.45, 1.47, 32.24], [9.76, 0.2, 32.33], [8.8, 4.82, 30.81], [10.54, 2.61, 30.71], [9.74, 0.26, 29.23], [9.53, 4.03, 28.99], [8.2, 2.49, 28.93], [8.29, 5.72, 28.32], [11.89, 7.65, 48.45], [3.08, 2.63, 47.38], [2.96, 6.35, 47.38], [1.6, 4.78, 47.63], [3.95, 4.93, 45.91], [12.19, 7.25, 45.74], [11.31, 4.98, 44.3], [4.74, 3.81, 44.35], [3.17, 2.54, 44.36], [12.11, 7.36, 42.83], [3.93, 4.97, 42.83], [3.14, 2.59, 41.32], [3.09, 6.16, 41.32], [11.32, 4.97, 41.32], [3.93, 4.97, 39.81], [12.11, 7.36, 39.81], [11.32, 4.97, 38.3], [4.77, 3.78, 38.3], [3.14, 2.59, 38.3], [12.11, 7.36, 36.79], [3.93, 4.97, 36.79], [3.14, 2.59, 35.28], [3.09, 6.16, 35.28], [11.32, 4.97, 35.28], [3.93, 4.97, 33.77], [12.11, 7.36, 33.77], [11.29, 4.99, 32.15], [4.74, 3.79, 32.29], [3.21, 2.47, 32.24], [12.23, 7.39, 30.76], [3.81, 4.89, 30.76], [3.16, 2.61, 29.34], [3.11, 6.18, 29.12], [11.18, 5.14, 29.2], [12.21, 7.55, 27.88]], "relaxed_positions_A": [[7.74, 7.41, 7.55], [2.59, 7.51, 7.6], [5.26, 9.18, 7.92], [6.7, 0.19, 7.89], [3.4, 2.34, 8.35], [6.53, 4.52, 8.6], [7.87, 9.28, 8.4], [4.43, 7.35, 8.44], [4.74, 3.57, 9.07], [7.9, 6.06, 8.93], [1.8, 1.29, 9.0], [11.24, 8.62, 8.74], [7.83, 2.64, 9.14], [11.28, 4.93, 9.26], [9.55, 0.69, 9.24], [10.02, 6.95, 9.34], [3.65, 4.88, 10.08], [9.03, 4.47, 9.74], [5.85, 2.31, 10.14], [1.3, 2.96, 10.26], [3.16, 7.68, 10.33], [7.55, 7.34, 10.49], [10.59, 9.2, 10.76], [2.15, 0.26, 10.71], [8.32, 2.32, 11.31], [11.11, 5.44, 11.38], [9.8, 0.09, 11.3], [9.66, 7.33, 11.45], [9.81, 3.66, 11.71], [3.26, 6.06, 11.75], [6.54, 1.27, 11.81], [6.41, 8.46, 11.84], [3.12, 2.5, 12.08], [6.53, 4.78, 12.18], [4.63, 0.48, 12.19], [5.16, 6.8, 12.23], [8.57, 4.82, 12.99], [3.68, 4.45, 13.01], [1.12, 2.53, 13.02], [6.08, 2.87, 13.06], [7.66, 7.64, 13.4], [2.7, 7.3, 13.44], [5.27, 9.22, 13.45], [6.99, 0.05, 13.47], [3.53, 2.05, 14.28], [6.17, 5.29, 14.28], [4.95, 0.03, 14.33], [4.72, 7.3, 14.34], [4.84, 3.66, 14.65], [8.11, 6.05, 14.67], [1.6, 1.28, 14.69], [11.35, 8.43, 14.71], [8.06, 2.53, 15.01], [1.6, 4.8, 15.03], [9.52, 0.52, 15.07], [10.04, 6.82, 15.08], [3.64, 4.82, 15.88], [8.61, 4.45, 15.9], [6.05, 2.53, 15.91], [1.15, 2.87, 15.96], [2.73, 7.64, 16.29], [7.63, 7.3, 16.33], [10.19, 9.22, 16.35], [2.06, 0.05, 16.37], [8.46, 2.05, 17.17], [11.1, 5.29, 17.18], [0.02, 0.03, 17.22], [9.65, 7.3, 17.24], [9.77, 3.66, 17.54], [3.18, 6.05, 17.56], [6.53, 1.28, 17.58], [6.43, 8.43, 17.6], [3.14, 2.53, 17.91], [6.53, 4.8, 17.92], [4.59, 0.52, 17.97], [5.11, 6.82, 17.97], [8.57, 4.82, 18.78], [3.68, 4.45, 18.8], [1.12, 2.53, 18.81], [6.08, 2.87, 18.85], [7.66, 7.64, 19.19], [2.7, 7.3, 19.23], [5.27, 9.22, 19.24], [6.99, 0.05, 19.26], [3.53, 2.05, 20.07], [6.17, 5.29, 20.07], [4.95, 0.03, 20.12], [4.72, 7.3, 20.13], [4.84, 3.66, 20.44], [8.11, 6.05, 20.46], [1.6, 1.28, 20.48], [11.35, 8.43, 20.5], [8.06, 2.53, 20.8], [1.6, 4.8, 20.82], [9.52, 0.52, 20.86], [10.04, 6.82, 20.87], [3.64, 4.82, 21.67], [8.61, 4.45, 21.69], [6.05, 2.53, 21.71], [1.15, 2.87, 21.75], [2.76, 7.63, 22.05], [7.62, 7.23, 22.18], [10.22, 9.21, 22.12], [5.24, 9.51, 22.11], [8.43, 2.12, 23.01], [11.09, 5.33, 22.94], [3.21, 9.51, 23.03], [9.67, 7.26, 23.01], [9.77, 3.68, 23.3], [3.17, 6.08, 23.37], [6.52, 1.26, 23.33], [6.42, 8.43, 23.38], [3.35, 2.55, 23.83], [6.53, 4.8, 23.71], [4.71, 0.26, 23.84], [5.14, 6.74, 23.75], [8.59, 5.02, 24.38], [3.59, 4.51, 24.69], [1.19, 2.81, 24.75], [5.78, 2.83, 24.53], [7.13, 7.59, 25.37], [2.7, 7.4, 24.9], [5.07, 9.27, 24.83], [7.16, 0.3, 25.06], [3.5, 2.09, 25.92], [6.27, 5.13, 25.92], [8.29, 9.34, 26.0], [4.9, 7.35, 25.87], [4.85, 3.69, 26.31], [8.24, 5.88, 26.29], [1.64, 1.17, 26.29], [11.42, 8.39, 26.25], [7.95, 2.01, 26.48], [1.55, 4.36, 26.35], [9.55, 0.6, 26.45], [9.59, 7.46, 26.34], [3.75, 4.75, 27.72], [9.3, 4.14, 26.82], [7.27, 0.25, 27.75], [1.27, 2.71, 27.72], [2.13, 0.5, 48.46], [6.34, 5.01, 47.4], [6.22, 8.73, 47.4], [4.86, 7.16, 47.64], [7.2, 7.31, 45.92], [2.43, 0.09, 45.75], [4.71, 7.37, 44.32], [7.99, 6.2, 44.37], [6.43, 4.92, 44.38], [2.35, 0.2, 42.84], [7.18, 7.36, 42.85], [6.39, 4.97, 41.33], [6.35, 8.55, 41.33], [4.72, 7.36, 41.33], [7.18, 7.35, 39.82], [2.35, 0.2, 39.83], [4.72, 7.36, 38.31], [8.02, 6.16, 38.31], [6.39, 4.97, 38.31], [2.35, 0.2, 36.8], [7.18, 7.36, 36.81], [6.39, 4.97, 35.29], [6.35, 8.55, 35.29], [4.72, 7.36, 35.29], [7.18, 7.35, 33.78], [2.35, 0.2, 33.79], [4.71, 7.35, 32.32], [8.03, 6.15, 32.25], [6.35, 5.01, 32.27], [2.27, 0.15, 30.74], [7.21, 7.4, 30.81], [6.26, 4.88, 29.39], [6.28, 8.58, 29.38], [4.94, 7.09, 29.2], [5.51, 9.45, 27.71], [5.38, 2.88, 48.46], [9.59, 7.4, 47.4], [6.31, 1.58, 47.4], [4.95, 0.01, 47.64], [7.29, 0.16, 45.92], [5.68, 2.48, 45.75], [4.8, 0.21, 44.32], [11.25, 8.58, 44.37], [9.68, 7.31, 44.38], [5.6, 2.59, 42.84], [7.27, 0.2, 42.85], [9.65, 7.36, 41.33], [6.44, 1.39, 41.33], [4.81, 0.2, 41.33], [7.28, 0.2, 39.82], [5.6, 2.59, 39.83], [4.81, 0.2, 38.31], [11.28, 8.55, 38.31], [9.65, 7.36, 38.31], [5.6, 2.59, 36.8], [7.27, 0.2, 36.81], [9.65, 7.36, 35.29], [6.44, 1.39, 35.29], [4.81, 0.2, 35.29], [7.28, 0.2, 33.78], [5.6, 2.59, 33.79], [4.82, 0.19, 32.35], [11.31, 8.54, 32.26], [9.69, 7.32, 32.21], [5.7, 2.59, 30.8], [7.35, 0.28, 30.78], [9.77, 7.5, 29.27], [6.41, 1.39, 29.27], [4.84, 0.11, 29.24], [5.68, 2.66, 27.82], [8.64, 5.27, 48.46], [9.68, 0.24, 47.4], [9.56, 3.96, 47.4], [8.2, 2.39, 47.64], [10.55, 2.54, 45.92], [8.94, 4.86, 45.75], [8.06, 2.6, 44.32], [1.48, 1.43, 44.37], [9.77, 0.15, 44.38], [8.86, 4.97, 42.84], [10.53, 2.59, 42.85], [9.74, 0.2, 41.33], [9.69, 3.78, 41.33], [8.07, 2.59, 41.33], [10.53, 2.59, 39.82], [8.86, 4.97, 39.83], [8.07, 2.59, 38.31], [1.51, 1.39, 38.31], [9.74, 0.2, 38.31], [8.86, 4.97, 36.8], [10.53, 2.59, 36.81], [9.74, 0.2, 35.29], [9.69, 3.78, 35.29], [8.07, 2.59, 35.29], [10.53, 2.59, 33.78], [8.86, 4.97, 33.79], [8.07, 2.6, 32.28], [1.45, 1.47, 32.26], [9.77, 0.19, 32.33], [8.79, 4.82, 30.81], [10.53, 2.62, 30.71], [9.74, 0.26, 29.23], [9.54, 4.02, 29.01], [8.2, 2.48, 28.91], [8.27, 5.75, 28.31], [11.89, 7.65, 48.46], [3.08, 2.63, 47.4], [2.96, 6.35, 47.4], [1.6, 4.78, 47.64], [3.95, 4.93, 45.92], [12.19, 7.25, 45.75], [11.31, 4.98, 44.32], [4.74, 3.81, 44.37], [3.17, 2.54, 44.38], [12.11, 7.35, 42.84], [3.93, 4.97, 42.85], [3.14, 2.59, 41.33], [3.09, 6.16, 41.33], [11.32, 4.97, 41.33], [3.93, 4.97, 39.82], [12.11, 7.36, 39.83], [11.32, 4.97, 38.31], [4.77, 3.78, 38.31], [3.14, 2.59, 38.31], [12.11, 7.35, 36.8], [3.93, 4.97, 36.81], [3.14, 2.59, 35.29], [3.09, 6.16, 35.29], [11.32, 4.97, 35.29], [3.93, 4.97, 33.78], [12.11, 7.36, 33.79], [11.29, 4.99, 32.17], [4.74, 3.79, 32.3], [3.21, 2.46, 32.24], [12.23, 7.38, 30.77], [3.81, 4.89, 30.77], [3.16, 2.59, 29.35], [3.11, 6.17, 29.13], [11.19, 5.14, 29.2], [12.21, 7.54, 27.89]], "largest_force_eV_per_A": 0.013}, "notes_on_the_results": {"warnings": ["In the slab of BaZrO₃, the elements' potentials have shifted from the bulk's by amounts that differ by 0.37 eV, and their mean places its edges.", "BaZrO₃'s bare levels, and so the dipole, are those of its partly filled plane, and may be far from a real surface's. So may the line-up, where the crystals hardly bond.", "The joined cell has rearranged, moving an atom of O in BiScO₃ by 2.6 Å, and another search could end elsewhere.", "Alone, the slab of BiScO₃ has rearranged, moving an atom of Bi by 1.7 Å. Its bare levels are that slab's, and the work is measured against it.", "The method joins the film to the table's slab again only where under 0.5 J/m² of work is left, so this joined cell is the search's own, and may not be the lowest. A lower one would have a higher work, and could have another line-up and dipole.", "The comparison with measurements had each search's own bare slabs and joined cell, so it doesn't test a work that is found this way.", "The comparison with measurements had no search of the whole zone, and took every spin–orbit shift from r²SCAN, so it doesn't test how the edges of BiScO₃ are found here."]}, "run_times": ["structure search with the learned potential PET-MAD and D3 (280 atoms): 1,080 s on 16 vCPUs (AMD EPYC).", "r²SCAN+rVV10 potentials and edges of a bulk crystal in our DFT code, 2 runs (5 to 20 atoms): 5 to 12 s each on 16 vCPUs (AMD EPYC).", "HSE06 band edges of a bulk crystal in our DFT code (20 atoms): 8 s on 60 vCPUs (AMD EPYC).", "HSE06 band edges of a bulk crystal in our DFT code (5 atoms): 5 s on 16 vCPUs (AMD EPYC).", "r²SCAN+rVV10 relaxation of a slab in our DFT code, 3 runs (140 to 280 atoms): 98 to 916 s each on 16 vCPUs (AMD EPYC, Intel Xeon).", "r²SCAN+rVV10 single point of a slab in our DFT code, 3 runs (140 to 280 atoms): 54 to 296 s each on 16 vCPUs (AMD EPYC, Intel Xeon).", "r²SCAN+rVV10 single point of the table's slab in our DFT code (140 atoms): 72 s on 16 vCPUs (AMD EPYC).", "HSE06 band edges of BiScO₃, at listed points and over the zone, in our DFT code (20 atoms): 48 s on 16 vCPUs (Intel Xeon).", "HSE06 band edges of BiScO₃ over the zone, without and with spin–orbit coupling, each started from r²SCAN, in our DFT code (20 atoms): 552 s on 16 vCPUs (Intel Xeon).", "HSE06 band edges of BaZrO₃, at listed points and over the zone, in our DFT code (5 atoms): 13 s on 16 vCPUs (AMD EPYC)."]}